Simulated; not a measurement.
{"formula": "Y3Rh2Sn3", "space_group": "Cmcm", "property": "plasma frequency and Fermi velocity", "method": {"name": "r²SCAN", "program": "The DFT code and BoltzTraP2 26.3.1", "known_error": "In our tests on 28 metals, its plasma frequencies missed the measured ones by 13% in the median and were mostly too high, most of all in the magnets Fe and FeSn, at 1.7 and 2.6 times the measured."}, "notes": ["BoltzTraP2 interpolated the bands from 274 irreducible k-points. The sums over the Fermi surface are at 300 K, without spin–orbit coupling. The plasma frequency is Drude's, unscreened. All electrons are taken to have one mean free path λ, which isn't calculated. Correlations that make electrons heavier are left out."], "structure": {"cell": {"a": 4.533, "b": 10.836, "c": 15.025}, "sites": [["Y", "4c", 0, 0.1518, 0.25], ["Y", "8f", 0, 0.4255, 0.1106], ["Rh", "8f", 0, 0.2965, 0.6073], ["Sn", "4c", 0, 0.8554, 0.25], ["Sn", "8f", 0, 0.1331, 0.0349]], "relaxed_in": "r²SCAN", "starting_structure": "a guess, made by putting other elements into another crystal's structure, and relaxing or resizing it with learned potentials"}, "values": {"plasma_frequency_eV": 2.85, "rms_fermi_velocity_1e5_m_per_s": 3.66, "resistivity_times_mean_free_path_1e-16_ohm_m2": 24.5, "lowest_plasma_frequency_eV": 2.21, "highest_plasma_frequency_eV": 3.76, "resistivity_times_mean_free_path_along_best_axis_1e-16_ohm_m2": 16.2, "resistivity_times_mean_free_path_along_worst_axis_1e-16_ohm_m2": 33.7}, "ground_state": {"method": "r²SCAN", "program": "dft", "energy_above_hull_meV_per_atom": 5, "magnetic_order": "none"}, "notes_on_the_results": {"notes": ["The plasma frequency is 3.76 eV along a, 2.33 along b and 2.21 along c, with a root mean square of 2.85. On their own k-mesh, these sums have 0.54 states per eV and atom at the Fermi level.", "The resistivity times λ is 16.2 × 10⁻¹⁶ Ω m² along a, 32.3 along b and 33.7 along c, with a harmonic mean of 24.5."]}, "run_times": {"this_property": ["r²SCAN single point with band energies, 5 runs (16 atoms, 180 k-points): from 17 s (bands at 50 k-points) to 57 s (bands at 320 k-points) on 16 vCPUs (AMD EPYC), summing to 3.3 min.", "BoltzTraP2, band interpolation and Boltzmann transport, 3 runs (16 atoms, 9 bands): from 3 s (50 irreducible k-points) to 3 s (274 irreducible k-points) on 4 vCPUs (Intel Xeon), summing to 9 s.", "Together these used 53 vCPU-minutes."]}}